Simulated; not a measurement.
{"material": "I4/mcm Cr₅B₃(001) on P4₂/nmc HfO₂(001)", "family": "metals on semiconductors and insulators", "design": {"substrate": "HfO2 P4_2/nmc", "film": "Cr5B3", "fit": 1}, "method": "One abrupt interface between two stoichiometric slabs in vacuum, at 0 K, with the film strained to the substrate. Indices are on the axes of each space group's standard setting. Each crystal was relaxed beforehand in r²SCAN+rVV10 in VASP. The learned potential PET-MAD ranked its faces and endings, and with D3 chose the arrangement, and but for magnetic metals and some other magnets set the film's thinning and inner displacements and each slab's far face, which DFT holds as they are. r²SCAN+rVV10 in our DFT code (PAW, 480 eV, dipole correction) relaxed up to 6 Å on each side of the interface, and the same atoms of each slab alone, for up to three pairs of endings. The values are those of the pair with the highest work of separation less the cost of its two cuts, which is the potential's less what the bare slabs gain in DFT. Band edges are those of the unstrained bulk crystals in HSE06, plus any spin–orbit shift from r²SCAN in VASP, lined up by the atoms' potentials in each slab's middle, and followed to the interface along any field there.", "check_against_measurements": {"summary": "The barriers were compared with published measurements on 249 pairs, whatever face was measured and with a pair's two barriers related by its measured gap, and were 0.45 eV off for electrons and 0.53 for holes (root mean square), with the largest misses on wide gaps. Their differences between two substrates under one metal beat predicting none, though for electrons only narrowly without the gaps of over 5 eV, but those between two metals on one substrate didn't: they were 0.44 eV off against 0.38, though 70% of those measured at 0.2 eV or more had the right sign. The works were compared with those of 62 pairs, mostly from liquid drops on ceramics or glass and then raised by 28% (the median by which the solid metals' calculated surface energies exceed their liquids' measured surface tensions), and were 0.76 J/m² too high on average, most of all on nitrides, SiC and diamond, and their differences were worse than predicting none (1.04 against 0.54 J/m²). The dipole is unchecked. Where two metals' barriers were calculated to differ by 0.65 eV or more, the measured difference was typically a third of that, so a ranking of metals is the calculation's, and may not hold in real contacts. The 25 electron barriers that were calculated at 0.6 eV or less, with 1.5 eV or more for holes, were 0.5 eV too low on average. About a fifth of the library was added after this comparison: most of its magnets, ordered alloys and semimetals, every crystal of over 24 atoms, and those with Pr, Nd or a noble gas. Eleven electron barriers with those metals, seven of them Cr's, were then 0.77 eV off, or 0.43 without Cr on BN, which was 2.2 eV too low. Three more were stopped unfinished.", "properties": {"electron barrier": {"bar": "missed, with an error in a change of substrate of 0.63 eV, against a bar of 0.40 and 1.31 for predicting no change", "least_change_taken_as_resolved": "0.65 eV"}, "hole barrier": {"bar": "missed, with an error in a change of substrate of 0.80 eV, against a bar of 0.40 and 1.71 for predicting no change", "least_change_taken_as_resolved": "0.8 eV"}}, "failed": {"a barrier's change between two metals on one substrate": "an error of 0.44 eV, against a bar of 0.40 and 0.38 for predicting no change", "work of separation": "an error in a change of 1.04 J/m², against a bar of 0.45 and 0.54 for predicting no change"}}, "known_limit": "Against measurements of liquid metals on crystals with a gap, this method's works of separation did worse than predicting no change. They are those of ideal, clean faces, and can be many times the measured ones, above all on diamond, SiC and nitrides.", "warnings": ["Nothing tests whether the two crystals would react, or whether this interface could be grown. Other faces, endings or oxygen contents can give very different values."], "substrate": {"formula": "HfO2", "space_group": "P4_2/nmc", "lattice_lengths_A": [3.564, 3.564, 5.152], "face": "(001)", "cells_in_the_ending": 1, "outer_planes_before_relaxing": "O, Hf at 1.0 Å, O at 2.1 Å, O at 2.6 Å", "hse06_gap_eV": 6.3, "r2scan_rvv10_gap_without_spin_orbit_coupling_eV": 5.16, "spin_orbit_coupling_included": true, "bare_ionisation_energy_eV": 9.08, "bare_electron_affinity_eV": 2.77}, "film": {"formula": "Cr5B3", "space_group": "I4/mcm", "lattice_lengths_A": [5.404, 5.404, 9.836], "face": "(001)", "cells_in_the_ending": 1, "outer_planes_before_relaxing": "Cr₄, Cr₂B₄ at 1.4 Å, Cr₄ at 2.9 Å", "note": "The lattice lengths are the unstrained crystal's, and the bare levels the strained film's.", "bare_work_function_eV": 4.28}, "fit": "2 cells of Cr₅B₃(001) on 5 of HfO₂(001), with [1-10] along [120], in 63.5 Å² and 201 atoms; the film is strained by +4.3% and +4.3% in the plane and −2.1% along its normal", "values": {"electron_barrier_eV": 1.83, "hole_barrier_eV": 4.47, "work_of_separation_J_per_m2": 2.44, "shortest_distance_across_A": 1.86, "interface_dipole_eV": -0.33}, "standard_errors": {}, "definitions": {"electron_barrier_eV": "The substrate's conduction edge less the Fermi level.", "hole_barrier_eV": "The Fermi level less the substrate's valence edge.", "work_of_separation_J_per_m2": "The energy to part the interface into two relaxed slabs, with the film still strained.", "shortest_distance_across_A": "The shortest distance between an atom of the substrate and one of the film.", "interface_dipole_eV": "How far joining raises the film's levels against the substrate's, from where a common vacuum level puts them."}, "search": ["the learned potential PET-MAD, with D3's dispersion, relaxed 32 placings of 3 pairs of endings, and has a work of separation of 2.63 J/m² for this one", "HfO₂ ends, before relaxing and in one cell of its face, in O, Hf at 1.0 Å, O at 2.1 Å, O at 2.6 Å", "Cr₅B₃ ends, before relaxing and in one cell of its face, in Cr₄, Cr₂B₄ at 1.4 Å, Cr₄ at 2.9 Å"], "other_endings": ["in the same DFT with Cr₅B₃ ending in B, Cr₄ at 1.0 Å, Cr₂B₄ at 2.5 Å, which ranks 0.16 J/m² behind: electron barrier 1.87 eV, hole barrier 4.43 eV, dipole +0.18 eV and work of separation 2.25 J/m² (its joined cell's furthest atom, of O, moved 0.92 Å)", "in the same DFT with Cr₅B₃ ending in B₂, Cr₄ at 1.0 Å, Cr₂B₄ at 2.5 Å, which ranks 0.71 J/m² behind: electron barrier 1.55 eV, hole barrier 4.75 eV, dipole +1.02 eV and work of separation 1.73 J/m² (its joined cell's furthest atom, of O, moved 1.05 Å)"], "bonding": "shortest distance across 1.86 Å (Cr–O, the film's atom first); contacts within 1.17 times their covalent radii and 0.7 Å of both atoms' shortest: Cr–O 14.2 per nm² at 1.86–2.11 Å", "structure": {"cell_A": [[3.564, 7.128, 0.0], [-7.128, 3.564, 0.0], [0.0, 0.0, 46.08]], "symbols": "O Hf O O Hf O O Hf O O Hf O O Hf O O Hf O O Hf O O Hf O O Hf O O Hf O O Hf O O Hf O O Hf O O Hf O O Hf O O Hf O O Hf O O Hf O O Hf O O Hf O O Hf O O Hf O O Hf O O Hf O O Hf O O Hf O O Hf O O Hf O O Hf O O Hf O O Hf O O Hf O O Hf O O Hf O O Hf O B B Cr Cr Cr Cr Cr Cr B B B B Cr Cr Cr Cr B B Cr Cr Cr Cr Cr Cr B B B B Cr Cr Cr Cr B B Cr Cr Cr Cr Cr Cr B B B B Cr Cr Cr Cr B B Cr Cr Cr Cr Cr Cr B B B B Cr Cr Cr Cr B B Cr Cr Cr Cr Cr Cr B B B B Cr Cr Cr Cr B B Cr Cr Cr Cr Cr Cr B B B B Cr Cr Cr Cr", "substrate_atoms": 105, "positions_from_the_learned_potential_A": [[-1.81, 3.57, 7.01], [-1.8, 5.35, 7.95], [-3.59, 5.36, 8.89], [-1.8, 3.57, 9.62], [-3.59, 3.56, 10.59], [-3.57, 5.35, 11.59], [-1.78, 3.56, 12.19], [-1.78, 5.35, 13.2], [-3.56, 5.35, 14.24], [-1.78, 3.56, 14.74], [-3.56, 3.56, 15.78], [-3.56, 5.35, 16.82], [-1.78, 3.56, 17.31], [-1.78, 5.35, 18.35], [-3.56, 5.36, 19.42], [-1.76, 3.59, 19.93], [-3.56, 3.56, 20.89], [-3.46, 5.33, 21.99], [-1.61, 3.66, 22.54], [-1.84, 5.37, 23.58], [-3.64, 5.59, 24.53], [-1.81, 7.14, 7.01], [-1.8, 8.92, 7.95], [-3.59, 8.92, 8.89], [-1.8, 7.14, 9.62], [-3.59, 7.13, 10.59], [-3.57, 8.91, 11.59], [-1.78, 7.13, 12.19], [-1.78, 8.91, 13.2], [-3.56, 8.91, 14.24], [-1.78, 7.13, 14.74], [-3.56, 7.13, 15.78], [-3.56, 8.91, 16.82], [-1.78, 7.13, 17.31], [-1.78, 8.91, 18.35], [-3.56, 8.94, 19.41], [-1.78, 7.15, 19.94], [-3.58, 7.13, 20.93], [-3.46, 8.89, 21.97], [-1.6, 7.11, 22.57], [-1.55, 8.9, 23.57], [-3.36, 8.4, 24.47], [-5.37, 3.57, 7.01], [-5.37, 5.35, 7.95], [-0.02, 1.79, 8.89], [-5.37, 3.57, 9.62], [3.54, 7.13, 10.59], [-0.0, 1.78, 11.59], [-5.34, 3.56, 12.19], [-5.35, 5.35, 13.2], [0.0, 1.78, 14.24], [-5.35, 3.56, 14.74], [0.0, 0.0, 15.78], [0.0, 1.78, 16.82], [-5.35, 3.56, 17.31], [-5.35, 5.35, 18.35], [0.0, 1.79, 19.4], [-5.33, 3.58, 19.91], [-3.56, 10.68, 20.93], [0.12, 1.81, 21.94], [-5.23, 3.5, 22.5], [-5.33, 5.29, 23.42], [0.13, 2.34, 24.41], [1.76, 3.57, 7.01], [1.76, 5.35, 7.95], [-0.02, 5.36, 8.89], [1.76, 3.57, 9.62], [-0.02, 3.56, 10.59], [-0.0, 5.35, 11.59], [-5.34, 7.13, 12.19], [1.78, 5.35, 13.2], [-0.0, 5.35, 14.24], [1.78, 3.56, 14.74], [0.0, 3.56, 15.78], [-0.0, 5.35, 16.82], [1.78, 3.56, 17.31], [1.78, 5.35, 18.35], [-0.01, 5.38, 19.43], [1.79, 3.59, 19.92], [0.01, 3.62, 20.93], [0.27, 5.39, 22.0], [-5.18, 7.11, 22.55], [1.95, 5.33, 23.47], [0.01, 5.51, 24.69], [1.76, 7.14, 7.01], [-1.8, 1.79, 7.95], [-0.02, 8.92, 8.89], [1.76, 7.14, 9.62], [-0.02, 7.13, 10.59], [-0.0, 8.91, 11.59], [1.78, 7.13, 12.19], [-1.78, 1.78, 13.2], [-3.56, 1.78, 14.24], [1.78, 7.13, 14.74], [0.0, 7.13, 15.78], [-3.56, 1.78, 16.82], [1.78, 7.13, 17.31], [-1.78, 1.78, 18.35], [-3.56, 1.8, 19.44], [1.78, 7.15, 19.98], [-0.03, 7.13, 20.93], [-3.37, 1.8, 22.03], [2.13, 7.16, 22.7], [-1.67, 1.87, 23.49], [0.18, 8.26, 24.54], [1.1, 3.8, 39.07], [-2.46, 5.59, 39.07], [1.53, 5.82, 38.48], [-0.91, 4.23, 38.48], [0.68, 1.79, 38.48], [-4.01, 6.94, 38.48], [-2.46, 5.58, 36.95], [1.1, 3.8, 36.95], [-0.76, 2.51, 37.13], [-4.16, 8.66, 37.13], [-4.73, 5.5, 37.13], [-0.19, 5.67, 37.13], [0.76, 1.74, 35.65], [-3.97, 7.03, 35.65], [1.44, 5.86, 35.65], [-0.96, 4.14, 35.65], [-2.46, 5.58, 34.65], [1.1, 3.8, 34.65], [-0.34, 2.3, 33.65], [-4.52, 5.92, 33.65], [2.55, 5.3, 33.65], [-0.4, 5.24, 33.65], [1.1, 3.8, 32.24], [-2.46, 5.58, 32.24], [1.05, 6.06, 32.24], [-5.97, 5.11, 32.24], [-1.15, 3.74, 32.24], [-3.77, 7.42, 32.24], [2.55, 5.31, 30.83], [-0.4, 5.24, 30.83], [-0.34, 2.3, 30.83], [-4.52, 5.92, 30.83], [1.11, 3.79, 29.83], [-2.47, 5.58, 29.83], [1.46, 5.85, 28.88], [-0.96, 4.12, 28.86], [0.77, 1.74, 28.84], [-3.95, 7.02, 28.8], [-2.43, 5.57, 27.33], [1.12, 3.78, 27.42], [-0.8, 2.51, 27.4], [-4.18, 8.67, 27.41], [-4.73, 5.52, 27.36], [-0.22, 5.64, 27.53], [0.66, 1.75, 26.09], [-3.84, 7.05, 25.93], [1.34, 5.78, 26.15], [-0.86, 4.23, 26.07], [-0.68, 9.15, 39.07], [2.88, 7.37, 39.07], [-3.81, 4.03, 38.48], [-2.7, 9.57, 38.48], [-1.11, 7.14, 38.48], [-2.23, 1.59, 38.48], [2.89, 7.37, 36.95], [-0.68, 9.15, 36.95], [-2.54, 7.85, 37.13], [-2.38, 3.31, 37.13], [0.62, 7.28, 37.13], [-5.54, 3.88, 37.13], [-1.02, 7.09, 35.65], [-2.18, 1.68, 35.65], [-3.9, 4.08, 35.65], [-2.74, 9.49, 35.65], [2.89, 7.36, 34.65], [-0.68, 9.15, 34.65], [-2.12, 7.64, 33.65], [0.82, 7.7, 33.65], [-2.8, 3.52, 33.65], [-5.75, 3.46, 33.65], [-0.68, 9.15, 32.24], [2.88, 7.37, 32.24], [-4.3, 4.28, 32.24], [-0.62, 6.89, 32.24], [-2.94, 9.09, 32.24], [-1.99, 2.07, 32.24], [-2.8, 3.52, 30.83], [-5.75, 3.46, 30.83], [-2.12, 7.64, 30.83], [0.83, 7.7, 30.83], [-0.68, 9.16, 29.84], [2.89, 7.37, 29.83], [-3.9, 4.08, 28.81], [-2.74, 9.48, 28.83], [-1.04, 7.11, 28.84], [-2.18, 1.7, 28.87], [2.88, 7.37, 27.38], [-0.71, 9.19, 27.42], [-2.48, 7.82, 27.34], [-2.41, 3.34, 27.36], [0.64, 7.29, 27.5], [-5.54, 3.88, 27.37], [-0.76, 7.05, 26.0], [-2.38, 1.64, 26.12], [-3.9, 4.18, 25.97], [-2.78, 9.46, 26.04]], "relaxed_positions_A": [[-1.81, 3.57, 7.01], [-1.8, 5.35, 7.95], [-3.59, 5.36, 8.89], [-1.8, 3.57, 9.62], [-3.59, 3.56, 10.59], [-3.57, 5.35, 11.59], [-1.78, 3.56, 12.19], [-1.78, 5.35, 13.2], [-3.56, 5.35, 14.24], [-1.78, 3.56, 14.74], [-3.56, 3.56, 15.78], [-3.56, 5.35, 16.82], [-1.78, 3.56, 17.31], [-1.78, 5.35, 18.35], [-3.56, 5.32, 19.39], [-1.77, 3.53, 19.93], [-3.56, 3.49, 20.93], [-3.49, 5.26, 21.97], [-1.68, 3.56, 22.57], [-1.79, 5.31, 23.59], [-3.61, 5.79, 24.49], [-1.81, 7.14, 7.01], [-1.8, 8.92, 7.95], [-3.59, 8.92, 8.89], [-1.8, 7.14, 9.62], [-3.59, 7.13, 10.59], [-3.57, 8.91, 11.59], [-1.78, 7.13, 12.19], [-1.78, 8.91, 13.2], [-3.56, 8.91, 14.24], [-1.78, 7.13, 14.74], [-3.56, 7.13, 15.78], [-3.56, 8.91, 16.82], [-1.78, 7.13, 17.31], [-1.78, 8.91, 18.35], [-3.56, 8.9, 19.37], [-1.78, 7.1, 19.94], [-3.59, 7.05, 20.96], [-3.5, 8.82, 21.93], [-1.67, 7.07, 22.58], [-1.6, 8.82, 23.59], [-3.45, 8.64, 24.47], [-5.37, 3.57, 7.01], [-5.37, 5.35, 7.95], [-0.02, 1.79, 8.89], [-5.37, 3.57, 9.62], [3.54, 7.13, 10.59], [-0.0, 1.78, 11.59], [-5.34, 3.56, 12.19], [-5.35, 5.35, 13.2], [0.0, 1.78, 14.24], [-5.35, 3.56, 14.74], [0.0, 0.0, 15.78], [0.0, 1.78, 16.82], [-5.35, 3.56, 17.31], [-5.35, 5.35, 18.35], [0.0, 1.77, 19.35], [-5.33, 3.53, 19.92], [-3.56, 10.59, 20.95], [0.09, 1.72, 21.88], [-5.26, 3.44, 22.54], [-5.28, 5.24, 23.45], [0.13, 2.16, 24.3], [1.76, 3.57, 7.01], [1.76, 5.35, 7.95], [-0.02, 5.36, 8.89], [1.76, 3.57, 9.62], [-0.02, 3.56, 10.59], [-0.0, 5.35, 11.59], [-5.34, 7.13, 12.19], [1.78, 5.35, 13.2], [0.0, 5.35, 14.24], [1.78, 3.56, 14.74], [0.0, 3.56, 15.78], [0.0, 5.35, 16.82], [1.78, 3.56, 17.31], [1.78, 5.35, 18.35], [-0.01, 5.34, 19.38], [1.79, 3.54, 19.9], [0.02, 3.52, 20.95], [0.14, 5.32, 21.96], [-5.26, 7.05, 22.51], [1.86, 5.26, 23.49], [0.08, 5.3, 24.57], [1.76, 7.14, 7.01], [-1.8, 1.79, 7.95], [-0.02, 8.92, 8.89], [1.76, 7.14, 9.62], [-0.02, 7.13, 10.59], [-0.0, 8.91, 11.59], [1.78, 7.13, 12.19], [-1.78, 1.78, 13.2], [-3.56, 1.78, 14.24], [1.78, 7.13, 14.74], [0.0, 7.13, 15.78], [-3.56, 1.78, 16.82], [1.78, 7.13, 17.31], [-1.78, 1.78, 18.35], [-3.57, 1.76, 19.4], [1.78, 7.1, 19.96], [-0.02, 7.07, 20.95], [-3.42, 1.73, 22.0], [2.01, 7.07, 22.65], [-1.69, 1.77, 23.52], [0.14, 8.28, 24.57], [0.99, 4.08, 39.09], [-2.57, 5.87, 39.09], [1.42, 6.1, 38.5], [-1.02, 4.51, 38.5], [0.57, 2.07, 38.5], [-4.12, 7.22, 38.5], [-2.57, 5.87, 36.97], [0.99, 4.08, 36.97], [-0.87, 2.79, 37.14], [-4.27, 8.94, 37.14], [-4.84, 5.78, 37.14], [-0.3, 5.95, 37.14], [0.65, 2.03, 35.67], [-4.08, 7.31, 35.67], [1.33, 6.14, 35.67], [-1.07, 4.42, 35.67], [-2.57, 5.86, 34.66], [0.99, 4.08, 34.66], [-0.45, 2.58, 33.67], [-4.63, 6.2, 33.67], [2.44, 5.59, 33.67], [-0.51, 5.52, 33.67], [0.99, 4.08, 32.26], [-2.57, 5.86, 32.26], [0.94, 6.34, 32.26], [-6.08, 5.39, 32.26], [-1.26, 4.02, 32.26], [-3.88, 7.7, 32.26], [2.44, 5.59, 30.85], [-0.51, 5.53, 30.85], [-0.45, 2.58, 30.85], [-4.63, 6.2, 30.85], [1.0, 4.07, 29.86], [-2.57, 5.86, 29.85], [1.36, 6.13, 28.88], [-1.07, 4.38, 28.87], [0.65, 2.0, 28.85], [-4.09, 7.29, 28.82], [-2.51, 5.88, 27.43], [1.0, 4.04, 27.47], [-0.91, 2.78, 27.39], [-4.32, 8.93, 27.4], [-4.85, 5.8, 27.37], [-0.33, 5.95, 27.53], [0.54, 2.04, 26.11], [-3.91, 7.22, 25.95], [1.2, 5.97, 26.17], [-0.97, 4.53, 26.15], [-0.79, 9.43, 39.09], [2.77, 7.65, 39.09], [-3.92, 4.31, 38.5], [-2.81, 9.85, 38.5], [-1.22, 7.42, 38.5], [-2.34, 1.88, 38.5], [2.78, 7.65, 36.97], [-0.79, 9.43, 36.97], [-2.65, 8.13, 37.14], [-2.49, 3.59, 37.14], [0.51, 7.56, 37.14], [-5.65, 4.16, 37.14], [-1.13, 7.37, 35.67], [-2.29, 1.96, 35.67], [-4.01, 4.36, 35.67], [-2.85, 9.77, 35.67], [2.78, 7.65, 34.66], [-0.79, 9.43, 34.66], [-2.23, 7.92, 33.67], [0.71, 7.98, 33.67], [-2.91, 3.8, 33.67], [-5.86, 3.74, 33.67], [-0.79, 9.43, 32.26], [2.78, 7.65, 32.26], [-4.41, 4.56, 32.26], [-0.73, 7.17, 32.26], [-3.05, 9.37, 32.26], [-2.1, 2.35, 32.26], [-2.91, 3.8, 30.85], [-5.86, 3.74, 30.85], [-2.23, 7.92, 30.85], [0.72, 7.98, 30.85], [-0.79, 9.45, 29.85], [2.78, 7.65, 29.85], [-4.01, 4.38, 28.83], [-2.86, 9.78, 28.83], [-1.14, 7.4, 28.88], [-2.29, 1.99, 28.88], [2.76, 7.64, 27.37], [-0.81, 9.47, 27.45], [-2.62, 8.12, 27.4], [-2.52, 3.63, 27.37], [0.55, 7.56, 27.51], [-5.64, 4.16, 27.33], [-1.0, 7.49, 26.16], [-2.49, 1.89, 26.16], [-3.92, 4.52, 26.02], [-2.88, 9.72, 26.07]], "largest_force_eV_per_A": 0.069}, "run_times": ["structure search with the learned potential PET-MAD and D3 (201 atoms): 609 s on 16 vCPUs (AMD EPYC).", "r²SCAN+rVV10 potentials and edges of a bulk crystal in our DFT code (6 atoms): 4 s on 16 vCPUs (AMD EPYC).", "HSE06 band edges of a bulk crystal in our DFT code (6 atoms): 7 s on 16 vCPUs (AMD EPYC).", "r²SCAN+rVV10 relaxation of a slab in our DFT code, 7 runs (96 to 201 atoms): 42 to 2,476 s each on 16 vCPUs (AMD EPYC, Intel Xeon).", "r²SCAN+rVV10 single point of a slab in our DFT code, 7 runs (96 to 201 atoms): 44 to 799 s each on 16 vCPUs (AMD EPYC, Intel Xeon)."]}